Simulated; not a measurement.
{"property": "wetting of a surface by a metal: the energies of its first pseudomorphic layers", "metal": "W", "substrate": "Ti(0001)", "series": ["Whole layers on Ti(0001), by the metal", "Whole layers of W, by the substrate"], "slab": "The slab was cut from the bulk crystal, and its lowest 2 atoms are held. Its cell has 8 atoms.", "method": "Plane-wave PAW DFT, with a dipole correction, a 16×16 k-mesh and 0.15 eV of Gaussian smearing, from which the energies are extrapolated to none. r²SCAN+rVV10 (cutoff 450 eV) chose the structures. PBEsol (420 eV), rev-vdW-DF2 (420 eV) and RPBE (420 eV) relaxed those again wherever they give a value, with no wider search. Each of these has its own lattice constant, with r²SCAN+rVV10's c/a. In the DFT code each final energy had a search for lower electronic states with collinear spins, which doesn't try every magnetic order. There is no spin–orbit, zero-point or thermal term, and no vibrations were calculated. The free atom is in each method's lowest state, which needn't be the real atom's.", "search": "Each layer has one atom in the face's smallest cell. It was relaxed from each deep hollow of the best stack so far. Each method then relaxed the best again from a shifted start with no symmetry, while the other places may be saddles. The buried layer began as the first, with its atom and the substrate's top one swapped. The face's smallest cell allows nothing with a longer period, such as a slightly denser or looser layer, a dislocation, a ripple, or an alloy or antiferromagnetic order within a layer, any of which could lie lower. The clean face is unreconstructed too, which favours wetting where the real one reconstructs.", "definitions": "A layer's energy is the best stack's with it less the best without it, for each atom, over the unstrained bulk metal. If the first is negative, a whole layer is lower than large islands on this bare surface, so the metal wets it in equilibrium. If it's positive, this pseudomorphic layer alone doesn't wet.", "known_errors": "This method missed our own mark against measurements. In r²SCAN+rVV10 the first layer's sign gave the observed growth in 29 of 35 pairs, and wrongly said 'wets' in 1 and 'does not wet' in 5, while guessing that metals alone are wetted gets 29. Most of the latter misses are cobalt's. Real growth needn't be in equilibrium, and no nitride or carbide was among those pairs. On twelve of their own faces, metals' layers, which should be zero, were within 0.04 eV of it (about 1% of their cohesive energies). The smallest cell can hold a layer that isn't stable. Growing a stack layer by layer can miss a lower one. ", "doubts": ["Some of these results are doubtful; see the notes after them."], "layers'_energies_over_the_bulk_metal_eV": {"layer 1": {"r²SCAN+rVV10": 0.9, "PBEsol": 0.68, "rev-vdW-DF2": 0.64, "RPBE": 0.7}, "layer 2": {"r²SCAN+rVV10": 0.29, "PBEsol": 0.3, "rev-vdW-DF2": 0.31, "RPBE": 0.25}, "layer 3": {"r²SCAN+rVV10": 0.42, "PBEsol": 0.38, "rev-vdW-DF2": 0.37, "RPBE": 0.38}}, "agreement_on_the_sign": {"layer 1": "all 4 methods agree", "layer 2": "all 4 methods agree", "layer 3": "all 4 methods agree"}, "first_layer's_change_of_the_surface_energy_J_per_m2": {"r²SCAN+rVV10": 1.94, "PBEsol": 1.5, "rev-vdW-DF2": 1.4, "RPBE": 1.48}, "first_layer's_binding_against_free_atoms_eV": {"r²SCAN+rVV10": 7.45, "PBEsol": 8.46, "rev-vdW-DF2": 8.09, "RPBE": 6.95}, "first_layer_buried_under_the_substrate's_top_layer_over_lying_on_it_eV": {"r²SCAN+rVV10": -0.6, "PBEsol": -0.47, "rev-vdW-DF2": -0.44, "RPBE": -0.45}, "free_atom's_unpaired_electrons": {"r²SCAN+rVV10": 6.0, "PBEsol": 6.0, "rev-vdW-DF2": 6.0, "RPBE": 6.0}, "bulk_metal_cohesive_energy_eV": {"r²SCAN+rVV10": 8.35, "PBEsol": 9.14, "rev-vdW-DF2": 8.73, "RPBE": 7.65}, "in_r²SCAN+rVV10": {"surface_cell_ang": [[2.928, 0.0], [1.464, 2.536]], "bulk_metal": "bcc, with a = 3.162 Å", "principal_strains_of_the_layers_percent": {"against its own bcc (110)": [13.4, -7.4], "against fcc (111) at the same volume per atom": [4.0, 4.0]}, "clean_slab": {"work_function_eV": 4.09}, "with 1 layer": {"neighbours_beneath_from_the_first_layer_up": ["2 Ti at 2.61 Å"], "top_layer's_other_places_over_this_one_eV": {"3 Ti at 2.84 Å": 0.31}, "Hirshfeld_moments_from_the_first_layer_up_muB": [0.0], "top_layer's_d_band_centre_within_-10_to_8_eV_of_the_Fermi_level_eV": 0.41, "work_function_eV": 5.04, "atoms_ang": ["Ti 0.000 0.000 2.000", "Ti 2.928 1.690 4.313", "Ti 0.000 0.000 6.681", "Ti 2.928 1.688 8.986", "Ti 0.000 -0.004 11.296", "Ti 2.928 1.685 13.622", "Ti 0.000 -0.015 15.906", "Ti 2.928 1.737 18.288", "W 4.392 1.739 20.443"]}, "with 2 layers": {"neighbours_beneath_from_the_first_layer_up": ["2 Ti at 2.68 Å", "2 W at 2.53 Å, and straight above Ti at a depth of 4.30 Å"], "Hirshfeld_moments_from_the_first_layer_up_muB": [0.0, 0.0], "top_layer's_d_band_centre_within_-10_to_8_eV_of_the_Fermi_level_eV": 0.14, "work_function_eV": 4.6, "atoms_ang": ["Ti 0.000 0.000 2.000", "Ti 2.928 1.690 4.313", "Ti 0.000 0.000 6.681", "Ti 2.928 1.692 8.985", "Ti 0.000 0.002 11.297", "Ti 2.928 1.694 13.618", "Ti 0.000 0.013 15.922", "Ti 2.928 1.694 18.265", "W 4.392 1.704 20.506", "W 5.856 1.709 22.570"]}, "with 3 layers": {"neighbours_beneath_from_the_first_layer_up": ["2 Ti at 2.67 Å", "2 W at 2.66 Å, and straight above Ti at a depth of 4.45 Å", "2 W at 2.56 Å, and straight above W at a depth of 4.32 Å"], "Hirshfeld_moments_from_the_first_layer_up_muB": [0.0, 0.0, 0.0], "top_layer's_d_band_centre_within_-10_to_8_eV_of_the_Fermi_level_eV": 0.05, "work_function_eV": 4.63, "atoms_ang": ["Ti 0.000 0.000 2.000", "Ti 2.928 1.690 4.313", "Ti 0.000 -0.001 6.681", "Ti 2.928 1.688 8.986", "Ti 0.000 -0.003 11.299", "Ti 2.928 1.685 13.617", "Ti 0.000 -0.005 15.922", "Ti 2.928 1.685 18.274", "W 4.392 1.685 20.504", "W 5.856 1.689 22.722", "W 7.320 1.690 24.823"]}, "with the buried layer": {"top_atoms_ang": ["Ti 2.928 1.704 13.608", "Ti 0.000 -0.005 15.948", "W 2.928 2.495 18.139", "Ti 4.392 2.490 20.240"]}}, "notes_on_the_results": {"doubts": ["The clean slab is magnetic in r²SCAN+rVV10, PBEsol, rev-vdW-DF2 and RPBE, which may be an artefact, and the energies there include whatever of that magnetism the metal quenches."]}, "run_times": ["r²SCAN+rVV10 relaxation of a bulk metal in the DFT code, 2 runs (1 to 2 atoms): 9 to 12 s each on 8 vCPUs (AMD EPYC).", "r²SCAN+rVV10 relaxation of a clean slab (8 atoms): 199 s on 16 vCPUs (AMD EPYC).", "r²SCAN+rVV10 relaxation of whole layers, with the search for lower states, in the DFT code, 6 runs (9 to 11 atoms): 207 to 381 s each on 8 vCPUs (AMD EPYC).", "r²SCAN+rVV10 relaxation of whole layers from a shifted start, with no symmetry, in the DFT code, 4 runs (9 to 11 atoms): 191 to 324 s each on 8 vCPUs (AMD EPYC, Intel Xeon).", "PBEsol relaxation of a bulk metal in the DFT code, 2 runs (1 to 2 atoms): 8 to 9 s each on 8 vCPUs (AMD EPYC).", "PBEsol relaxation of a clean slab (8 atoms): 15 s on 16 vCPUs (AMD EPYC).", "PBEsol relaxation of whole layers, with the search for lower states, in the DFT code, 4 runs (9 to 11 atoms): 148 to 341 s each on 8 vCPUs (AMD EPYC).", "PBEsol relaxation of whole layers from a shifted start, with no symmetry, in the DFT code, 4 runs (9 to 11 atoms): 111 to 216 s each on 8 vCPUs (AMD EPYC).", "rev-vdW-DF2 relaxation of a bulk metal in the DFT code, 2 runs (1 to 2 atoms): 9 to 12 s each on 8 vCPUs (AMD EPYC).", "rev-vdW-DF2 relaxation of a clean slab (8 atoms): 16 s on 16 vCPUs (AMD EPYC).", "rev-vdW-DF2 relaxation of whole layers, with the search for lower states, in the DFT code, 4 runs (9 to 11 atoms): 170 to 284 s each on 8 vCPUs (AMD EPYC).", "rev-vdW-DF2 relaxation of whole layers from a shifted start, with no symmetry, in the DFT code, 4 runs (9 to 11 atoms): 118 to 241 s each on 8 vCPUs (AMD EPYC).", "RPBE relaxation of a bulk metal in the DFT code, 2 runs (1 to 2 atoms): 7 to 9 s each on 8 vCPUs (AMD EPYC).", "RPBE relaxation of a clean slab (8 atoms): 10 s on 16 vCPUs (AMD EPYC).", "RPBE relaxation of whole layers, with the search for lower states, in the DFT code, 4 runs (9 to 11 atoms): 154 to 371 s each on 8 vCPUs (AMD EPYC).", "RPBE relaxation of whole layers from a shifted start, with no symmetry, in the DFT code, 4 runs (9 to 11 atoms): 131 to 184 s each on 8 vCPUs (AMD EPYC).", "r²SCAN+rVV10 single point of a clean slab, with the search for lower states, in the DFT code (8 atoms): 87 s on 16 vCPUs (AMD EPYC).", "r²SCAN+rVV10 states of a free atom in the DFT code (1 atoms): 31 s on 8 vCPUs (AMD EPYC).", "PBEsol single point of a clean slab, with the search for lower states, in the DFT code (8 atoms): 73 s on 16 vCPUs (AMD EPYC).", "PBEsol states of a free atom in the DFT code (1 atoms): 13 s on 8 vCPUs (AMD EPYC).", "rev-vdW-DF2 single point of a clean slab, with the search for lower states, in the DFT code (8 atoms): 48 s on 16 vCPUs (AMD EPYC).", "rev-vdW-DF2 states of a free atom in the DFT code (1 atoms): 30 s on 8 vCPUs (AMD EPYC).", "RPBE single point of a clean slab, with the search for lower states, in the DFT code (8 atoms): 84 s on 16 vCPUs (AMD EPYC).", "RPBE states of a free atom in the DFT code (1 atoms): 13 s on 8 vCPUs (AMD EPYC)."]}